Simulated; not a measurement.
{"reaction": "Si(CH3)3(N(CH3)2) + PH3 → CH3Si(CH3)2PH2 + HN(CH3)2", "what": "Protolysis in the gas: the PH2 of PH3 takes the place of N(CH3)2 on Si, and that leaves with its H.", "about": "One reaction of two uncharged molecules in the gas. The first is a precursor for atomic layer or chemical vapour deposition, a fragment of one or the product of its earlier exchanges, and the other a co-reactant, etchant, by-product or radical that it may meet. Such reactions run where doses overlap, and are only analogues of those on a surface. The reaction was listed by rule, so the same pair may react faster in another way, and its molecules may never have been made. Each is taken as a monomer, though some, such as BH3 and many of Al's, dimerise. Formulas show which atoms are joined, and no multiple bonds.", "method": {"program": "PySCF 2.15.1, in Gaussian basis sets with density fitting. Elements beyond Kr have scalar-relativistic core potentials, and lighter ones no relativity.", "search": "The learned potential OrbMol-v2 searched each molecule's shapes, conformers and spins. It sought the path from random guesses with the bonds half made, and by drawing the free molecules together, and followed each saddle down on both sides. Isomers of one complex are taken to interconvert freely.", "structures": "The lowest few forms of each molecule and the lowest path's saddles were relaxed in ωB97X-D3(BJ), in def2-TZVP with def2-SVP on C and H. So were that path's intermediates, and the reactants' complex and the deepest one where the potential binds them by over 34 kJ/mol, in one whole spin. That functional also gave the harmonic vibrations (by finite differences), the dipoles, the Mayer bond orders and the Hirshfeld charges, whose free atoms are spherical, spin-restricted Hartree–Fock ones.", "energies": "Single points on those structures in def2-TZVPD, with no counterpoise correction. ωB97M-V is the main method, and each molecule has the spin that is lowest in it. Open shells are unrestricted, and so is a singlet saddle, pair's complex or molecule with a partly filled d shell, where ωB97X-D3(BJ) finds that lower. Those states were tested for stability only in that functional, from which the others start. The d⁰ molecules of Cr, Ru and Os were tested too, unless a doubt says otherwise, but are taken as open shells only where all four functionals prefer that by 8 kJ/mol or more, since exact exchange favours it. Other singlet molecules are restricted and untested. r²SCAN has no exact exchange, and usually puts barriers too low. Spin–orbit coupling is left out, but for the levels of free O, OH and halogen atoms, which are from separate first-order PBE0 runs in our DFT code.", "CCSD(T)": "On restricted Hartree–Fock orbitals with a frozen core, in def2-TZVPP, plus MP2's change on going to def2-QZVPP. It isn't extrapolated to a complete basis. Transition metals' outer s and p shells, and the d shells of Ga to Br and In to I, are correlated in these valence bases with no counterpoise correction, which overbinds their saddles and complexes (by up to 26 kJ/mol, or 39%, in a few tests in MP2).", "thermal_terms": "Ideal gases at 1 bar, of rigid rotors with unscaled harmonic vibrations, each in one conformer. The entropy of modes under about 100 cm⁻¹ is damped by Grimme's formula. All the methods share these terms.", "rates": "Transition-state theory from the free reactants over each saddle, with Eckart's tunnelling. That is in series with their meeting, as hard spheres 5 Å across, and with the products' parting, by detailed balance with such a meeting (or for a single product, with its falling apart at kT/h). They're forward rates, in the limit of high pressure, with any complex in a steady state. An error of 10 kJ/mol changes one eightfold at 300 °C. The shared entropies' error can be tenfold too, and isn't in the spread."}, "known_errors": ["Against measurements on small molecules, ωB97M-V missed three of our five marks. Its reaction enthalpies are off by 7 kJ/mol on average (8%) in 27 cases with no transition metal, which passed, and by 20 (24%) in 14 with one, which missed. Its 16 rates of abstraction are off threefold on average, which passed. Its 12 other rates are off twentyfold, and their changes between like cases by 106%, which missed. The worst are its only two of transition metals: Ti(NMe2)4 with NH3 is ten million times too slow, for no known reason, and Fe(CO)4 with H2, which changes spin, 20,000 times too fast. Its 20 activation energies are off by 7 kJ/mol (42%), which missed. In that order CCSD(T), which lacks that Ti case, is off by 6%, 16%, elevenfold, eightfold and 21%. Four more cases have no calculated rate. Nearly all the rates are of silanes and germanes, and none is of Mo, W, Ru, Rh or Ir, nor of an exchange between centres, a silylation, an addition to an oxo or a transfer of O.", "In 47 random cases with a rate, most of them small, a separate search from other random starts gave one over ten times higher in 1 (2%), by 300,000 times, and over ten times lower in 2.", "DFT refines only the potential's lowest saddle for a stage, unless that fails. "], "molecules": {"Si(CH3)3(N(CH3)2)": {"spin": "singlet", "reacting_bonds": ["Si–N 1.74 Å, order 1.07"], "charges_e": ["Si +0.41"], "dipole_D": 0.31, "symmetry_number": 1}, "PH3": {"spin": "singlet", "reacting_bonds": ["H–P 1.42 Å, order 0.98"], "dipole_D": 0.72, "symmetry_number": 3}, "CH3Si(CH3)2PH2": {"spin": "singlet", "reacting_bonds": ["Si–P 2.25 Å, order 1.04"], "charges_e": ["Si +0.33"], "dipole_D": 1.64, "symmetry_number": 1}, "HN(CH3)2": {"spin": "singlet", "reacting_bonds": ["H–N 1.01 Å, order 0.98"], "dipole_D": 1.07, "symmetry_number": 1}}, "reaction_enthalpy_at_298_K_kJ_mol": {"ωB97M-V": 40.4, "PW6B95-D3(BJ)": 33.2, "PBE0-D3(BJ)": 26.1, "r²SCAN-D4": 32.6, "CCSD(T)": 38.9, "range": "14.3 kJ/mol, 42% of their mean size", "signs": "agree"}, "of_which_zero_point_kJ_mol": 10.3, "reaction_entropy_at_298_K_J_mol_K": 20.5, "ωB97M-V_reaction_free_energy_at_1_bar_kJ_mol": {"100 °C": 32.3, "200 °C": 29.7, "300 °C": 26.9, "400 °C": 24.2}, "paths": [{"whole_spin": "singlet", "tries": 128, "path": "The lowest found. A lower one may exist.", "stages": [{"saddle_between": "the reactants' complex and the products' complex, by descents on the potential, whose saddle is like this one", "imaginary_mode_cm-1": "155i", "enthalpy_over_the_free_reactants_at_298_K_kJ_mol": {"ωB97M-V": 142.7, "PW6B95-D3(BJ)": 140.2, "PBE0-D3(BJ)": 128.5, "r²SCAN-D4": 136.2, "CCSD(T)": 143.3, "range": "14.8 kJ/mol, 11% of their mean size", "signs": "agree"}, "of_which_zero_point_kJ_mol": 14.8, "entropy_at_298_K_J_mol_K": -161.3, "parting": ["Si–N 1.91 Å, order 0.69", "H–P 2.22 Å, order 0.27"], "forming": ["Si–P 2.94 Å, order 0.43", "H–N 1.05 Å, order 0.78"], "charge_on_the_first_reactants_atoms_e": 0.33, "structure_Å": "C 0.00 0.00 0.00; H 0.97 0.34 0.37; H 0.15 -0.84 -0.69; H -0.61 -0.34 0.85; N -0.68 1.11 -0.70; C -1.97 0.71 -1.29; H -2.52 1.62 -1.56; H -2.56 0.14 -0.55; H -1.80 0.10 -2.18; Si 0.41 2.11 -1.91; C 1.08 0.61 -2.87; H 1.72 1.00 -3.67; H 1.72 -0.06 -2.26; H 0.30 0.01 -3.35; C 1.92 2.81 -1.05; H 1.89 2.61 0.03; H 1.94 3.90 -1.17; H 2.85 2.37 -1.46; C -0.48 3.08 -3.24; H -1.57 2.96 -3.17; H -0.15 2.76 -4.24; H -0.27 4.15 -3.11; P -0.89 4.14 -0.23; H -2.30 3.93 -0.18; H -0.87 1.92 -0.06; H -0.71 3.81 1.15"}]}], "rates": {"°C": [100, 200, 300, 400], "log10_rate_constant_cm3_per_molecule_and_s": {"ωB97M-V": [-34.8, -30.4, -27.5, -25.5], "PW6B95-D3(BJ)": [-34.5, -30.1, -27.3, -25.3], "PBE0-D3(BJ)": [-32.8, -28.9, -26.2, -24.4], "r²SCAN-D4": [-33.9, -29.7, -26.9, -25.0], "CCSD(T)": [-34.9, -30.5, -27.6, -25.5], "range": [2.1, 1.6, 1.4, 1.1]}, "ωB97M-V_log10_chance_per_collision": [-25.5, -21.1, -18.3, -16.2], "ωB97M-V_limited_at_300_°C_by": "a saddle", "ωB97M-V_tunnelling_factor_at_the_highest_saddle": [1.0, 1.0, 1.0, 1.0]}, "run_times": ["search over shapes, conformers and spins, with the learned potential OrbMol-v2, 4 runs (4 to 22 atoms): 14 to 74 s each on 4 vCPUs (AMD EPYC, Intel Xeon).", "ωB97X-D3(BJ) relaxations and vibrations, and single points in four functionals, in PySCF, 2 runs (16 to 22 atoms): 346 to 660 s each on 8 vCPUs (AMD EPYC).", "ωB97X-D3(BJ) relaxations and vibrations, and single points in four functionals, in PySCF, 2 runs (4 to 10 atoms): 21 to 95 s each on 4 vCPUs (AMD EPYC).", "search for a reaction's path, with the learned potential OrbMol-v2, 2 runs (26 atoms): 921 to 1,467 s each on 16 vCPUs (AMD EPYC).", "ωB97X-D3(BJ) saddle search and vibrations, and single points in four functionals, in PySCF (26 atoms): 2,202 s on 8 vCPUs (AMD EPYC).", "CCSD(T) in a triple-zeta basis, and MP2 in that and a quadruple-zeta one, in PySCF, 2 runs (22 to 26 atoms): 2,165 to 6,350 s each on 32 vCPUs (AMD EPYC, Intel Xeon).", "CCSD(T) in a triple-zeta basis, and MP2 in that and a quadruple-zeta one, in PySCF, 2 runs (4 to 10 atoms): 7 to 91 s each on 4 vCPUs (AMD EPYC).", "CCSD(T) in a triple-zeta basis, and MP2 in that and a quadruple-zeta one, in PySCF (16 atoms): 644 s on 16 vCPUs (AMD EPYC)."]}